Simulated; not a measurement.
{"subject": "Diffusion of the Ni vacancy along the coincidence interface of Si-terminated NiSi2(111) with Ta-terminated WC-type TaN(0001)", "series": ["Vacancies, alone or with a guest, diffusing along the coincidence interface of Si-terminated NiSi2(111) with Ta-terminated WC-type TaN(0001), in which the moving element changes", "Diffusion of the Ni vacancy along interfaces of NiSi2 (fluorite), in which the liner or cap changes"], "method": "Plane-wave PAW r²SCAN, at a cutoff of 510 eV, with no spin–orbit coupling, zero-point energy, tunnelling or entropy. The periodic cell has 189 sites and one defect, 10.1 Å from its images. Its size is fixed, as are the atoms at its second interface, 16.1 Å away through the NiSi2 and 10.9 Å on the other side. The perfect crystal's cell has 96 sites, and meshes that are about as dense. A learned potential proposed the defect's forms and the hops between them, some of several atoms at once, from 4.5 Å into the NiSi2, where heights are negative, to 1.0 Å beyond the interface. An optimiser of ours then relaxed on r²SCAN's forces the forms that might be lowest, and the forms and saddles of the lowest routes, aiming at 0.03 eV/Å, on 4 k-points and with a Gaussian smearing of 0.25 eV. Those runs had no spin. Hops in which atoms pass from site to site in a ring round the cell, or that take an antisite about half its width from the rest of the defect, were left out. Each relaxed hop was traced from end to end, in steps that move no atom by more than about 1 Å, so a short one may have no points but its ends and its top. No frequencies were calculated. Each energy is a single point on 24 k-points, with a search for lower electronic states, extrapolated from a smearing of 0.15 eV. There the program solves a few k-points and interpolates to the rest, and the search's trials take a coarser mesh. The other methods are such single points on r²SCAN's deciding structures, on 24 k-points, scaled to their own volume of NiSi2: PBEsol (480 eV, lengths × 1.0007) and RPBE (480 eV, lengths × 1.0174). Lengths, charges and moments are r²SCAN's. A route is a chain of hops that carries the defect on without end, at least partly along the named direction, and its migration barrier is its highest point over that defect's lowest form. Either element could hop into the vacancy, making antisites near it (up to three in the search's starts), so the defect is any such group that lacks one Ni atom, and it travels whole. Routes that need a second vacancy are left out. The clean interface has the crystal's composition, and a strongly bound defect may mean that a real one doesn't. Each migration barrier counts from the lowest state in its own cell, so where the interface binds the mover it can have a higher one than the crystal and still carry more.", "known_errors": "In random cases without a gap, a second search, twice as hard and on another potential, changed the easiest direction's value by 0.03 eV on average (2% of the mean value), and by over 0.1 eV in 4 of 32, and the other direction's by 0.02 eV on average (1% of the mean value), and by over 0.1 eV in 3 of 32. In tests, mostly of metals' grain boundaries, a new search in a cell of about twice the area changed the easiest direction's value by 0.15 eV on average (8% of the mean value), and by over 0.1 eV in 7 of 12, and the other direction's by 0.13 eV on average (6% of the mean value), and by over 0.1 eV in 3 of 11. One ordered boundary or interface at 0 K isn't a real one, which is more disordered and has many routes. ", "lab_check": "This sort missed its lab check, of activation energies along wires' interfaces. Differences between liners or caps were off by 0.39 eV, or 128% of their measured size. Real liners and caps are often amorphous, and ours are crystals.", "clean_interface": {"method": "r²SCAN", "surface_cells_of_wire_and_partner": [7, 12], "angle_between_their_shortest_lattice_vectors_deg": 10.9, "wire_strain_percent": 0, "partner_principal_strains_percent": [-1.0, -1.0], "wire_thickness_A": 16.1, "partner_thickness_A": 10.9, "wire_atoms_in_a_full_layer": 21, "wire_atoms_added_at_the_interface": 0, "wires_outer_layers": [{"atoms": 21, "spacing_from_the_partners_first_layer_A": 2.84}], "pairs_across_the_interface": {"Ni-N": {"shortest_A": 4.12}, "Ni-Ta": {"shortest_A": 3.01, "within_3.53_A": {"pairs_per_nm2": 13.7, "mean_A": 3.1}}, "Si-N": {"shortest_A": 3.57}, "Si-Ta": {"shortest_A": 2.47, "within_3.37_A": {"pairs_per_nm2": 30.7, "mean_A": 2.84}}}, "a_layer_of_the_wire": "It has 3 planes, over which its values are means. The outermost plane is 2.12 Å from the partner's first layer.", "work_of_separation_J_m2": 3.55, "work_of_adhesion_against_a_perfect_face_J_m2": 3.55, "work_of_parting_one_layer_within_the_wire_J_m2": 2.13, "found_by": "learned potentials' searches over translations and the number of the wire's formula units, with the lowest forms relaxed in r²SCAN. The orientation and termination were chosen, and the interface was kept sharp."}, "in_the_perfect_crystal": [{"defect": "the Ni vacancy", "searched": {"PET-MAD": {"starts": 76, "forms": 44, "paths": 133}, "r²SCAN": {"forms": 8, "paths": 4}}, "forms": [{"form": "A", "emptiest_Ni_site_before_it_was_emptied": {"neighbours_A": {"Si": [2.33, 2.33, 2.33, 2.33, 2.33, 2.33, 2.33, 2.33]}, "next_atom_beyond_those_A": 3.81, "Voronoi_volume_A3": 11.0}, "nearest_atom_to_that_site_now_A": 2.21, "over_the_lowest_form_eV": {"r²SCAN": 0.0}}, {"form": "B", "antisites": ["Si on Ni, 2.3 Å from the empty site"], "element_of_the_empty_site": "Si", "emptiest_Si_site_before_it_was_emptied": {"neighbours_A": {"Ni": [2.33, 2.33, 2.33, 2.33], "Si": [2.69, 2.69, 2.69, 2.69, 2.69, 2.69]}, "next_atom_beyond_those_A": 3.81, "Voronoi_volume_A3": 14.0}, "nearest_atom_to_that_site_now_A": 2.19, "over_the_lowest_form_eV": {"r²SCAN": 0.36}}, {"form": "C", "antisites": ["Si on Ni, 4.5 Å from the empty site"], "element_of_the_empty_site": "Si", "emptiest_Si_site_before_it_was_emptied": {"neighbours_A": {"Ni": [2.33, 2.33, 2.33, 2.33], "Si": [2.69, 2.69, 2.69, 2.69, 2.69, 2.69]}, "next_atom_beyond_those_A": 3.81, "Voronoi_volume_A3": 14.0}, "nearest_atom_to_that_site_now_A": 2.42, "over_the_lowest_form_eV": {"r²SCAN": 0.92}}, {"form": "D", "antisites": ["Ni on Si, 2.3 Å from the empty site", "Si on Ni, 3.8 Å from the empty site"], "element_of_the_empty_site": "Ni", "emptiest_Ni_site_before_it_was_emptied": {"neighbours_A": {"Si": [2.33, 2.33, 2.33, 2.33, 2.33, 2.33, 2.33, 2.33]}, "next_atom_beyond_those_A": 3.81, "Voronoi_volume_A3": 11.0}, "nearest_atom_to_that_site_now_A": 1.92, "over_the_lowest_form_eV": {"r²SCAN": 1.37}}, {"form": "E", "antisites": ["Ni on Si, 2.7 Å from the empty site", "Si on Ni, 2.3 Å from the empty site", "Si on Ni, 2.3 Å from the empty site"], "element_of_the_empty_site": "Si", "emptiest_Si_site_before_it_was_emptied": {"neighbours_A": {"Ni": [2.33, 2.33, 2.33, 2.33], "Si": [2.69, 2.69, 2.69, 2.69, 2.69, 2.69]}, "next_atom_beyond_those_A": 3.81, "Voronoi_volume_A3": 14.0}, "nearest_atom_to_that_site_now_A": 2.0, "over_the_lowest_form_eV": {"r²SCAN": 1.41}}, {"form": "F", "antisites": ["Ni on Si, 2.3 Å from the empty site", "Si on Ni, 3.8 Å from the empty site"], "element_of_the_empty_site": "Ni", "emptiest_Ni_site_before_it_was_emptied": {"neighbours_A": {"Si": [2.33, 2.33, 2.33, 2.33, 2.33, 2.33, 2.33, 2.33]}, "next_atom_beyond_those_A": 3.81, "Voronoi_volume_A3": 11.0}, "nearest_atom_to_that_site_now_A": 1.97, "over_the_lowest_form_eV": {"r²SCAN": 1.61}}, {"form": "G", "antisites": ["Ni on Si, 4.5 Å from the empty site", "Si on Ni, 3.8 Å from the empty site"], "element_of_the_empty_site": "Ni", "emptiest_Ni_site_before_it_was_emptied": {"neighbours_A": {"Si": [2.33, 2.33, 2.33, 2.33, 2.33, 2.33, 2.33, 2.33]}, "next_atom_beyond_those_A": 3.81, "Voronoi_volume_A3": 11.0}, "nearest_atom_to_that_site_now_A": 2.13, "over_the_lowest_form_eV": {"r²SCAN": 1.81}}, {"form": "H", "antisites": ["Ni on Si, 4.5 Å from the empty site", "Si on Ni, 3.8 Å from the empty site"], "element_of_the_empty_site": "Ni", "emptiest_Ni_site_before_it_was_emptied": {"neighbours_A": {"Si": [2.33, 2.33, 2.33, 2.33, 2.33, 2.33, 2.33, 2.33]}, "next_atom_beyond_those_A": 3.81, "Voronoi_volume_A3": 11.0}, "nearest_atom_to_that_site_now_A": 2.07, "over_the_lowest_form_eV": {"r²SCAN": 2.13}}], "main_hops": [{"hop": 1, "between_forms": ["D", "E"], "atoms_that_move_A": [["Si", 1.59]], "Si_at_the_top": {"neighbours_A": {"Ni": [2.18], "Si": [2.32, 2.33]}, "next_atom_beyond_those_A": 2.66, "Voronoi_volume_A3": 15.7, "Bader_charge_e": 0.26}, "top_over_its_two_ends_eV": {"r²SCAN": [0.27, 0.23]}, "top_over_the_lowest_form_eV": {"r²SCAN": 1.64}}, {"hop": 2, "between_forms": ["A", "D"], "atoms_that_move_A": [["Si", 2.18], ["Ni", 2.17]], "Si_at_the_top": {"neighbours_A": {"Si": [2.36, 2.36, 2.37, 2.48, 2.49, 2.54, 2.6], "Ni": [2.74]}, "next_atom_beyond_those_A": 3.69, "Voronoi_volume_A3": 13.6, "Bader_charge_e": 0.2}, "top_over_its_two_ends_eV": {"r²SCAN": [2.23, 0.86]}, "top_over_the_lowest_form_eV": {"r²SCAN": 2.23}}], "lowest_route_in_any_direction": {"hops_in_a_repeat": 4, "repeat_A": 3.8, "highest_hop": 2, "migration_barrier_eV": {"r²SCAN": 2.23, "PBEsol": 2.14, "RPBE": 1.84}}}], "at_the_interface": [{"defect": "the Ni vacancy", "searched": {"PET-MAD": {"starts": 788, "forms": 332, "paths": 709}, "r²SCAN": {"forms": 30, "paths": 17, "further_tops_looked_at": 10}}, "forms": [{"form": "A", "emptiest_Ni_site_before_it_was_emptied": {"height_A": -1.65, "neighbours_A": {"Si": [2.3, 2.32, 2.36, 2.36, 2.38, 2.42, 2.56]}, "next_atom_beyond_those_A": 3.01, "Voronoi_volume_A3": 13.1}, "nearest_atom_to_that_site_now_A": 1.9, "over_the_lowest_form_eV": {"r²SCAN": 0.0}}, {"form": "B", "emptiest_Ni_site_before_it_was_emptied": {"height_A": -2.09, "neighbours_A": {"Si": [2.19, 2.22, 2.26, 2.3, 2.31, 2.32, 2.33]}, "next_atom_beyond_those_A": 3.08, "Voronoi_volume_A3": 11.1}, "nearest_atom_to_that_site_now_A": 1.77, "over_the_lowest_form_eV": {"r²SCAN": 0.06}}, {"form": "C", "emptiest_Ni_site_before_it_was_emptied": {"height_A": -2.09, "neighbours_A": {"Si": [2.19, 2.22, 2.26, 2.3, 2.31, 2.32, 2.33]}, "next_atom_beyond_those_A": 3.08, "Voronoi_volume_A3": 11.1}, "nearest_atom_to_that_site_now_A": 1.65, "host_atoms_well_off_their_sites": 1, "over_the_lowest_form_eV": {"r²SCAN": 0.07}}, {"form": "D", "emptiest_Ni_site_before_it_was_emptied": {"height_A": -1.65, "neighbours_A": {"Si": [2.3, 2.32, 2.36, 2.36, 2.38, 2.42, 2.56]}, "next_atom_beyond_those_A": 3.01, "Voronoi_volume_A3": 13.1}, "nearest_atom_to_that_site_now_A": 1.75, "host_atoms_well_off_their_sites": 1, "over_the_lowest_form_eV": {"r²SCAN": 0.1}}, {"form": "E", "emptiest_Ni_site_before_it_was_emptied": {"height_A": -1.65, "neighbours_A": {"Si": [2.3, 2.32, 2.36, 2.36, 2.38, 2.42, 2.56]}, "next_atom_beyond_those_A": 3.01, "Voronoi_volume_A3": 13.1}, "nearest_atom_to_that_site_now_A": 1.63, "over_the_lowest_form_eV": {"r²SCAN": 0.15}}, {"form": "F", "emptiest_Ni_site_before_it_was_emptied": {"height_A": -1.65, "neighbours_A": {"Si": [2.3, 2.32, 2.36, 2.36, 2.38, 2.42, 2.56]}, "next_atom_beyond_those_A": 3.01, "Voronoi_volume_A3": 13.1}, "nearest_atom_to_that_site_now_A": 1.65, "host_atoms_well_off_their_sites": 1, "over_the_lowest_form_eV": {"r²SCAN": 0.21}}, {"form": "G", "emptiest_Ni_site_before_it_was_emptied": {"height_A": -1.65, "neighbours_A": {"Si": [2.3, 2.32, 2.36, 2.36, 2.38, 2.42, 2.56]}, "next_atom_beyond_those_A": 3.01, "Voronoi_volume_A3": 13.1}, "nearest_atom_to_that_site_now_A": 1.66, "host_atoms_well_off_their_sites": 1, "over_the_lowest_form_eV": {"r²SCAN": 0.21}}, {"form": "H", "antisites": ["Ni on Si, 2.3 Å from the empty site", "Si on Ni, 3.8 Å from the empty site"], "atoms_between_sites": ["Si"], "element_of_the_empty_site": "Ni", "emptiest_Ni_site_before_it_was_emptied": {"height_A": -2.09, "neighbours_A": {"Si": [2.19, 2.22, 2.26, 2.3, 2.31, 2.32, 2.33]}, "next_atom_beyond_those_A": 3.08, "Voronoi_volume_A3": 11.1}, "nearest_atom_to_that_site_now_A": 1.5, "over_the_lowest_form_eV": {"r²SCAN": 0.25}}, {"form": "I", "antisites": ["Ni on Si, 3.8 Å from the empty site", "Si on Ni, 4.4 Å from the empty site"], "atoms_between_sites": ["Si", "Si", "Si"], "element_of_the_empty_site": "Si", "emptiest_Si_site_before_it_was_emptied": {"height_A": -2.56, "neighbours_A": {"Ni": [2.3, 2.33, 2.37, 2.39], "Si": [2.57, 2.62, 2.66, 2.71, 2.82, 2.82]}, "next_atom_beyond_those_A": 3.68, "Voronoi_volume_A3": 14.0}, "nearest_atom_to_that_site_now_A": 1.58, "host_atoms_well_off_their_sites": 1, "over_the_lowest_form_eV": {"r²SCAN": 0.37}}, {"form": "J", "emptiest_Ni_site_before_it_was_emptied": {"height_A": -2.09, "neighbours_A": {"Si": [2.19, 2.22, 2.26, 2.3, 2.31, 2.32, 2.33]}, "next_atom_beyond_those_A": 3.08, "Voronoi_volume_A3": 11.1}, "nearest_atom_to_that_site_now_A": 1.7, "host_atoms_well_off_their_sites": 3, "over_the_lowest_form_eV": {"r²SCAN": 1.38}}, {"form": "K", "emptiest_Ni_site_before_it_was_emptied": {"height_A": -2.09, "neighbours_A": {"Si": [2.19, 2.22, 2.26, 2.3, 2.31, 2.32, 2.33]}, "next_atom_beyond_those_A": 3.08, "Voronoi_volume_A3": 11.1}, "nearest_atom_to_that_site_now_A": 1.65, "host_atoms_well_off_their_sites": 1, "over_the_lowest_form_eV": {"r²SCAN": 1.58}}], "main_hops": [{"hop": 1, "between_forms": ["J", "I"], "atoms_that_move_A": [["Ni", 1.41], ["Si", 1.08]], "Ni_at_the_top": {"height_A": -2.82, "neighbours_A": {"Si": [2.17, 2.24, 2.29, 2.31, 2.5], "Ni": [2.53, 2.56]}, "next_atom_beyond_those_A": 3.18, "Voronoi_volume_A3": 13.8, "Bader_charge_e": -0.54}, "top_over_its_two_ends_eV": {"r²SCAN": [0.03, 1.04]}, "top_over_the_lowest_form_eV": {"r²SCAN": 1.41}}, {"hop": 2, "between_forms": ["K", "B"], "atoms_that_move_A": [["Ni", 1.57], ["Si", 1.34], ["Si", 1.1]], "Ni_at_the_top": {"height_A": -1.16, "neighbours_A": {"Si": [2.28, 2.29, 2.31, 2.38, 2.69], "Ta": [2.65, 2.81], "Ni": [2.92]}, "next_atom_beyond_those_A": 3.27, "Voronoi_volume_A3": 14.4, "Bader_charge_e": -0.48}, "top": "A saddle that converged only to 0.16 eV/Å.", "top_over_its_two_ends_eV": {"r²SCAN": [0.0, 1.52]}, "top_over_the_lowest_form_eV": {"r²SCAN": 1.58}}, {"hop": 3, "between_forms": ["E", "K"], "atoms_that_move_A": [["Ni", 3.4], ["Si", 1.83]], "Ni_at_the_top": {"height_A": -0.99, "neighbours_A": {"Si": [2.18, 2.3, 2.36, 2.69, 2.75, 2.89], "Ta": [2.53, 2.82, 2.84], "Ni": [2.53]}, "next_atom_beyond_those_A": 3.58, "Voronoi_volume_A3": 13.3, "Bader_charge_e": -0.56}, "top_over_its_two_ends_eV": {"r²SCAN": [1.46, 0.04]}, "top_over_the_lowest_form_eV": {"r²SCAN": 1.62}}, {"hop": 4, "between_forms": ["J", "C"], "atoms_that_move_A": [["Ni", 1.89], ["Si", 1.76]], "Ni_at_the_top": {"height_A": -2.68, "neighbours_A": {"Si": [2.15, 2.2, 2.25, 2.32, 2.5, 2.74], "Ni": [2.68, 2.76]}, "next_atom_beyond_those_A": 3.28, "Voronoi_volume_A3": 13.3, "Bader_charge_e": -0.69}, "top_over_its_two_ends_eV": {"r²SCAN": [0.25, 1.56]}, "top_over_the_lowest_form_eV": {"r²SCAN": 1.62}}], "lowest_route_along_[-101]": {"hops_in_a_repeat": 11, "repeat_A": {"[-101]": 1.9, "[1-21]": 9.9}, "highest_hop": 4, "migration_barrier_eV": {"r²SCAN": 1.62, "PBEsol": 1.37, "RPBE": 1.15}}, "lowest_route_along_[1-21]": {"hops_in_a_repeat": 11, "repeat_A": {"[-101]": 1.9, "[1-21]": 9.9}, "highest_hop": 4, "migration_barrier_eV": {"r²SCAN": 1.62, "PBEsol": 1.37, "RPBE": 1.15}}}], "result": {"in the perfect crystal": {"migration_barrier_eV": {"r²SCAN": 2.23, "PBEsol": 2.14, "RPBE": 1.84}}, "along [-101]": {"migration_barrier_eV": {"r²SCAN": 1.62, "PBEsol": 1.37, "RPBE": 1.15}}, "along [1-21]": {"migration_barrier_eV": {"r²SCAN": 1.62, "PBEsol": 1.37, "RPBE": 1.15}}, "segregation_energy_eV_negative_if_bound": {"r²SCAN": -0.58, "PBEsol": -0.43, "RPBE": -0.46}, "easiest_top_over_the_lowest_state_in_the_perfect_crystal_eV": {"r²SCAN": 1.05, "PBEsol": 0.93, "RPBE": 0.69}, "easiest_direction_less_the_perfect_crystal_eV": {"r²SCAN": -0.6, "PBEsol": -0.78, "RPBE": -0.69}, "agreement": "The methods agree on the sign. In r²SCAN, PBEsol and RPBE the migration barrier is lower along the interface. They span 0.18 eV, or 23% of the largest.", "with_the_segregation_energy_counted": {"about": "That difference plus the segregation energy is the change in the activation energy of the flux that this defect carries, while it's dilute and in equilibrium with the perfect crystal. A strongly bound one soon fills its sites, and then gains less. Another defect may carry more.", "easiest_direction_less_the_perfect_crystal_eV": {"r²SCAN": -1.18, "PBEsol": -1.21, "RPBE": -1.15}, "agreement": "The methods agree on the sign. In r²SCAN, PBEsol and RPBE that flux has a lower activation energy along the interface. They span 0.06 eV, or 5% of the largest."}, "log10_rates": {"about": "The common logarithm of (kT/h) exp(−E/kT), per second, with that migration barrier as E. The prefactor is assumed, and entropies and correlation are left out, so it may be off by a few powers of ten. It's for a defect that is already there.", "at_100_C": {"easiest direction": {"r²SCAN": -9.0, "PBEsol": -5.6, "RPBE": -2.6, "spread": 6.4}, "perfect crystal": {"r²SCAN": -17.2, "PBEsol": -16.0, "RPBE": -12.0, "spread": 5.2}}, "at_400_C": {"easiest direction": {"r²SCAN": 1.0, "PBEsol": 2.9, "RPBE": 4.5, "spread": 3.5}, "perfect crystal": {"r²SCAN": -3.5, "PBEsol": -2.9, "RPBE": -0.6, "spread": 2.9}}}}, "structures": {"of": "the Ni vacancy, at the interface, relaxed in r²SCAN", "cell_A": [[9.52, 3.2978, 0.0], [-7.616, 6.5957, 0.0], [0.0, 0.0, 26.9676]], "interface_at_z_A": 13.48, "symbols": "Si Si Si Si Si Si Si Si Si Si Si Si Si Si N N N N N N N N N N N N Ta Ta Ta Ta Ta Ta Ta Ta Ta Ta Ta Ta Ni Ni Ni Ni Ni Ni Ni Si Si Si Si Si Si Si Si Si Si Si Si Si Si Si Si Si Si Si Si Si Si Si Si Si Si Si Si Si Si Si Si Si Si Si Si Si Si Si Si Si Si Si Si Si Si Si Si Si Si Si Si Si Si Si Si Ta Ta Ta Ta Ta Ta Ta Ta Ta Ta Ta Ta N N N N N N N N N N N N Ta Ta Ta Ta Ta Ta Ta Ta Ta Ta Ta Ta N N N N N N N N N N N N Ta Ta Ta Ta Ta Ta Ta Ta Ta Ta Ta Ta Ni Ni Ni Ni Ni Ni Ni Ni Ni Ni Ni Ni Ni Ni Ni Ni Ni Ni Ni Ni Ni Ni Ni Ni Ni Ni Ni", "lowest_form_A": [[-7.61, 6.6, 25.38], [-1.95, 3.1, 25.42], [-3.95, 6.74, 25.42], [2.03, 3.43, 25.39], [0.2, 6.65, 25.42], [5.54, 3.34, 25.39], [3.86, 6.42, 25.39], [7.63, 4.37, 26.93], [-3.8, 4.42, 26.81], [1.88, 1.1, 26.93], [-0.02, 4.39, 26.81], [-1.89, 7.68, 26.81], [3.81, 4.4, 0.14], [1.92, 7.72, 26.93], [3.81, 4.4, 21.87], [0.02, 7.69, 21.76], [0.96, 4.91, 21.77], [1.92, 2.19, 21.81], [4.79, 1.67, 21.77], [-1.9, 5.5, 21.66], [-0.96, 2.73, 21.76], [-4.76, 6.06, 21.76], [5.68, 6.61, 21.77], [6.66, 3.87, 21.81], [-7.61, 6.6, 21.84], [2.84, 7.13, 21.81], [5.39, 5.03, 23.35], [1.53, 8.22, 23.31], [2.47, 5.45, 23.35], [3.57, 2.71, 23.35], [6.4, 2.23, 23.23], [-0.36, 5.99, 23.13], [0.64, 3.23, 23.23], [-3.1, 6.58, 23.13], [-2.24, 3.91, 23.13], [-1.26, 1.16, 23.31], [-5.98, 7.11, 23.31], [4.39, 7.72, 23.23], [0.0, 8.83, 26.05], [5.7, 5.43, 26.37], [-5.74, 5.48, 26.05], [0.04, 2.18, 26.05], [-1.9, 5.5, 25.77], [3.76, 2.24, 26.37], [1.97, 5.52, 26.37], [-5.71, 5.5, 1.44], [0.0, 2.2, 1.44], [-1.9, 5.5, 1.3], [3.81, 2.22, 1.63], [1.93, 5.5, 1.63], [0.01, 8.8, 1.44], [5.7, 5.49, 1.63], [-7.62, 6.61, 3.11], [-1.92, 3.3, 3.06], [-3.78, 6.62, 3.05], [1.88, 3.3, 3.07], [0.02, 6.58, 3.06], [5.74, 3.28, 3.07], [3.82, 6.63, 3.07], [-3.79, 4.45, 4.59], [1.9, 1.1, 4.63], [-0.02, 4.39, 4.6], [-1.85, 7.68, 4.59], [3.82, 4.41, 4.7], [1.91, 7.72, 4.64], [7.63, 4.41, 4.63], [-5.67, 5.53, 6.11], [-0.0, 2.24, 6.2], [-1.89, 5.51, 6.2], [3.82, 2.24, 6.22], [1.94, 5.5, 6.22], [0.0, 8.78, 6.17], [5.7, 5.49, 6.2], [-1.9, 3.32, 7.76], [-3.75, 6.64, 7.74], [1.92, 3.34, 7.74], [0.0, 6.56, 7.78], [5.71, 3.29, 7.74], [3.84, 6.61, 7.72], [-7.62, 6.63, 7.75], [-3.77, 4.41, 9.39], [1.94, 1.11, 9.23], [-0.01, 4.48, 9.46], [-1.92, 7.64, 9.45], [3.85, 4.41, 9.48], [1.91, 7.73, 9.16], [7.65, 4.42, 9.18], [0.11, 2.26, 10.81], [-1.91, 5.52, 12.5], [3.89, 2.25, 10.94], [1.97, 5.54, 10.92], [0.02, 8.85, 10.76], [5.73, 5.67, 10.92], [-5.66, 5.51, 10.61], [-1.56, 3.06, 12.47], [-4.47, 5.92, 12.57], [1.98, 3.2, 12.4], [0.22, 6.95, 12.38], [5.88, 3.45, 12.42], [3.89, 6.77, 12.38], [-7.6, 6.63, 12.36], [5.36, 4.97, 14.54], [1.6, 8.21, 14.46], [2.54, 5.47, 14.5], [3.52, 2.76, 14.52], [-1.26, 8.74, 14.56], [-0.29, 5.99, 14.62], [0.59, 3.31, 14.57], [-3.13, 6.63, 14.59], [-2.29, 3.86, 14.67], [8.2, 4.39, 14.45], [1.61, 0.58, 14.46], [-5.08, 4.4, 14.64], [3.8, 4.4, 16.0], [0.03, 7.68, 16.01], [0.97, 4.92, 16.04], [1.91, 2.22, 15.98], [4.77, 1.67, 16.04], [-1.91, 5.5, 16.07], [-0.98, 2.73, 16.02], [-4.76, 6.08, 16.02], [5.69, 6.58, 16.08], [6.64, 3.84, 15.98], [-7.62, 6.59, 15.93], [2.85, 7.12, 16.0], [5.39, 4.94, 17.46], [1.59, 8.24, 17.43], [2.54, 5.49, 17.45], [3.49, 2.75, 17.45], [-1.26, 8.8, 17.45], [-0.31, 6.04, 17.46], [0.63, 3.29, 17.45], [-3.18, 6.6, 17.46], [-2.23, 3.84, 17.48], [8.25, 4.38, 17.42], [1.58, 0.55, 17.43], [-5.09, 4.4, 17.47], [3.81, 4.39, 18.91], [0.01, 7.7, 18.89], [0.96, 4.93, 18.9], [1.91, 2.19, 18.9], [4.76, 1.66, 18.9], [-1.9, 5.5, 18.89], [-0.95, 2.73, 18.89], [-4.77, 6.05, 18.89], [5.7, 6.58, 18.91], [6.67, 3.85, 18.9], [-7.62, 6.59, 18.89], [2.85, 7.14, 18.9], [5.39, 4.94, 20.38], [1.59, 8.24, 20.36], [2.54, 5.49, 20.38], [3.5, 2.75, 20.38], [6.36, 2.21, 20.35], [-0.3, 6.04, 20.31], [0.64, 3.28, 20.35], [-3.18, 6.61, 20.32], [-2.23, 3.84, 20.32], [8.25, 4.39, 20.36], [1.58, 0.55, 20.36], [4.43, 7.7, 20.35], [1.91, 7.74, 2.31], [7.65, 4.39, 2.3], [-3.79, 4.45, 2.24], [1.88, 1.08, 2.3], [-0.04, 4.38, 2.24], [-1.85, 7.67, 2.23], [3.82, 4.4, 2.45], [3.83, 6.63, 5.38], [-7.62, 6.62, 5.45], [-1.93, 3.3, 5.41], [-3.77, 6.66, 5.38], [1.89, 3.3, 5.39], [0.04, 6.56, 5.41], [5.74, 3.29, 5.39], [5.69, 5.48, 8.52], [-5.68, 5.52, 8.36], [0.04, 2.27, 8.5], [-1.9, 5.5, 8.51], [3.83, 2.26, 8.55], [1.96, 5.49, 8.55], [-0.03, 8.78, 8.46], [7.7, 4.45, 11.41], [1.95, 1.06, 11.5], [0.15, 4.48, 11.83], [-1.83, 7.85, 11.77], [3.86, 4.49, 11.93], [2.0, 7.81, 11.4]], "top_of_the_easiest_route_A": [[-7.61, 6.6, 25.38], [-1.95, 3.1, 25.42], [-3.95, 6.74, 25.42], [2.03, 3.43, 25.39], [0.2, 6.65, 25.42], [5.54, 3.34, 25.39], [3.86, 6.42, 25.39], [7.63, 4.37, 26.93], [-3.8, 4.42, 26.81], [1.88, 1.1, 26.93], [-0.02, 4.39, 26.81], [-1.89, 7.68, 26.81], [3.81, 4.4, 0.14], [1.92, 7.72, 26.93], [3.81, 4.4, 21.87], [0.02, 7.69, 21.76], [0.96, 4.91, 21.77], [1.92, 2.19, 21.81], [4.79, 1.67, 21.77], [-1.9, 5.5, 21.66], [-0.96, 2.73, 21.76], [-4.76, 6.06, 21.76], [5.68, 6.61, 21.77], [6.66, 3.87, 21.81], [-7.61, 6.6, 21.84], [2.84, 7.13, 21.81], [5.39, 5.03, 23.35], [1.53, 8.22, 23.31], [2.47, 5.45, 23.35], [3.57, 2.71, 23.35], [6.4, 2.23, 23.23], [-0.36, 5.99, 23.13], [0.64, 3.23, 23.23], [-3.1, 6.58, 23.13], [-2.24, 3.91, 23.13], [-1.26, 1.16, 23.31], [-5.98, 7.11, 23.31], [4.39, 7.72, 23.23], [0.0, 8.83, 26.05], [5.7, 5.43, 26.37], [-5.74, 5.48, 26.05], [0.04, 2.18, 26.05], [-1.9, 5.5, 25.77], [3.76, 2.24, 26.37], [1.97, 5.52, 26.37], [-5.66, 5.49, 1.44], [0.05, 2.19, 1.44], [-1.86, 5.49, 1.29], [3.86, 2.21, 1.62], [1.98, 5.49, 1.63], [0.05, 8.79, 1.44], [5.75, 5.48, 1.62], [-7.54, 6.6, 3.09], [-1.85, 3.29, 3.04], [-3.73, 6.6, 3.05], [1.94, 3.28, 3.06], [0.08, 6.56, 3.06], [5.8, 3.27, 3.04], [3.88, 6.62, 3.06], [-3.69, 4.4, 4.59], [2.03, 1.09, 4.61], [0.1, 4.37, 4.58], [-1.76, 7.64, 4.6], [3.93, 4.39, 4.69], [2.02, 7.71, 4.62], [7.74, 4.39, 4.6], [-5.59, 5.49, 6.15], [0.13, 2.24, 6.18], [-1.77, 5.46, 6.17], [3.94, 2.19, 6.18], [2.08, 5.45, 6.23], [0.14, 8.78, 6.1], [5.83, 5.47, 6.16], [-1.77, 3.29, 7.74], [-3.63, 6.5, 7.76], [2.13, 3.3, 7.75], [0.18, 6.51, 7.75], [5.86, 3.27, 7.68], [3.98, 6.55, 7.76], [-7.46, 6.66, 7.7], [-3.63, 4.32, 9.36], [2.12, 1.03, 9.19], [0.14, 4.47, 9.56], [-1.72, 7.61, 9.13], [4.22, 4.2, 9.62], [1.98, 7.62, 9.18], [7.79, 4.5, 9.2], [0.68, 2.06, 10.72], [-2.04, 5.37, 12.42], [4.25, 1.67, 12.47], [2.23, 5.36, 10.85], [0.11, 9.07, 10.6], [-3.06, 2.7, 12.34], [-5.86, 5.43, 10.64], [-0.72, 3.18, 12.53], [-4.81, 6.45, 12.48], [1.91, 3.28, 12.38], [-0.48, 7.48, 12.35], [6.31, 3.64, 12.43], [3.73, 6.58, 12.34], [-7.41, 6.46, 12.41], [5.36, 4.96, 14.56], [1.56, 8.2, 14.48], [2.52, 5.49, 14.5], [3.42, 2.79, 14.61], [-1.32, 8.76, 14.56], [-0.35, 6.01, 14.57], [0.65, 3.32, 14.63], [-3.2, 6.6, 14.59], [-2.25, 3.81, 14.62], [8.22, 4.39, 14.44], [1.55, 0.56, 14.61], [-5.07, 4.44, 14.55], [3.78, 4.42, 16.03], [-0.01, 7.68, 16.0], [0.94, 4.96, 16.04], [1.88, 2.2, 16.07], [4.72, 1.66, 16.04], [-1.92, 5.5, 16.04], [-0.98, 2.73, 16.03], [-4.79, 6.06, 16.04], [5.68, 6.59, 16.03], [6.64, 3.85, 15.99], [-7.65, 6.58, 15.97], [2.85, 7.14, 15.98], [5.38, 4.95, 17.46], [1.57, 8.24, 17.43], [2.52, 5.5, 17.45], [3.47, 2.76, 17.48], [-1.28, 8.8, 17.45], [-0.33, 6.05, 17.45], [0.62, 3.3, 17.48], [-3.19, 6.6, 17.46], [-2.24, 3.84, 17.46], [8.23, 4.39, 17.44], [1.56, 0.55, 17.47], [-5.1, 4.4, 17.45], [3.8, 4.4, 18.92], [-0.0, 7.7, 18.89], [0.95, 4.94, 18.9], [1.9, 2.2, 18.92], [4.75, 1.66, 18.9], [-1.91, 5.5, 18.88], [-0.96, 2.73, 18.9], [-4.78, 6.05, 18.9], [5.69, 6.59, 18.9], [6.65, 3.85, 18.9], [-7.63, 6.59, 18.9], [2.84, 7.14, 18.9], [5.38, 4.95, 20.38], [1.59, 8.24, 20.36], [2.54, 5.49, 20.38], [3.49, 2.76, 20.39], [6.35, 2.21, 20.35], [-0.31, 6.04, 20.31], [0.63, 3.29, 20.36], [-3.18, 6.61, 20.32], [-2.23, 3.84, 20.32], [8.24, 4.39, 20.36], [1.58, 0.55, 20.37], [4.42, 7.7, 20.35], [1.96, 7.73, 2.3], [7.71, 4.38, 2.28], [-3.74, 4.43, 2.23], [1.94, 1.08, 2.29], [0.02, 4.37, 2.23], [-1.81, 7.65, 2.24], [3.87, 4.4, 2.44], [3.93, 6.61, 5.38], [-7.48, 6.63, 5.4], [-1.8, 3.28, 5.36], [-3.68, 6.59, 5.39], [2.02, 3.28, 5.37], [0.16, 6.54, 5.4], [5.85, 3.25, 5.33], [5.84, 5.45, 8.42], [-5.61, 5.46, 8.42], [0.2, 2.28, 8.47], [-1.71, 5.44, 8.46], [3.99, 2.14, 8.46], [2.12, 5.42, 8.54], [0.19, 8.79, 8.34], [8.2, 4.58, 11.48], [3.58, -2.06, 11.6], [0.26, 5.18, 12.01], [-2.2, 8.96, 10.81], [3.97, 4.22, 12.07], [1.74, 7.63, 11.49]]}, "run_times": ["search for forms and paths on the learned potential PET-MAD (188 atoms): 19,916 s on 16 vCPUs (AMD EPYC).", "r²SCAN relaxations of forms, paths and saddles in the DFT code, 24 runs (95 to 188 atoms): 139 to 2,701 s each on 8 vCPUs (AMD EPYC, AMD EPYC 9755, Intel Xeon).", "r²SCAN relaxations of forms, paths and saddles in the DFT code, in which at least one calculation stopped for want of memory, 37 runs: 844 to 4,658 s each on 8 vCPUs (AMD EPYC, AMD EPYC 9755, Intel Xeon, Intel Xeon Platinum 8375C).", "r²SCAN relaxations of forms, paths and saddles in the DFT code, 37 runs (188 atoms): 544 to 5,855 s each on 16 vCPUs (AMD EPYC, Intel Xeon, Intel Xeon 6975P-C, Intel Xeon Platinum 8375C).", "search for forms and paths on the learned potential PET-MAD, 15 runs (95 to 188 atoms): 3 to 5,017 s each on 8 vCPUs (AMD EPYC, Intel Xeon).", "r²SCAN single point, with a search for lower electronic states, in the DFT code, 14 runs (188 atoms): 1,296 to 2,990 s each on 16 vCPUs (AMD EPYC, AMD EPYC 9755, Intel Xeon, Intel Xeon 6975P-C, Intel Xeon Platinum 8375C).", "r²SCAN single point, with a search for lower electronic states, in the DFT code (188 atoms): 67 s on one H100.", "PBEsol stresses of the perfect crystal, for its lattice, in the DFT code (3 atoms): 6 s on 16 vCPUs (AMD EPYC).", "PBEsol single point, with a search for lower electronic states, in the DFT code, 3 runs (188 atoms): 32 to 45 s each on one H100.", "RPBE stresses of the perfect crystal, for its lattice, in the DFT code (3 atoms): 6 s on 16 vCPUs (AMD EPYC).", "RPBE single point, with a search for lower electronic states, in the DFT code, 3 runs (188 atoms): 33 to 38 s each on one H100.", "r²SCAN single point, with a search for lower electronic states, in the DFT code (189 atoms): 75 s on one H200.", "PBEsol single point, with a search for lower electronic states, in the DFT code (189 atoms): 39 s on one H200.", "RPBE single point, with a search for lower electronic states, in the DFT code (189 atoms): 31 s on one H200.", "r²SCAN single point, with a search for lower electronic states, in the DFT code, 11 runs (95 to 96 atoms): 343 to 577 s each on 8 vCPUs (AMD EPYC, Intel Xeon).", "PBEsol single point, with a search for lower electronic states, in the DFT code, 3 runs (95 to 96 atoms): 185 to 255 s each on 8 vCPUs (AMD EPYC).", "RPBE single point, with a search for lower electronic states, in the DFT code, 3 runs (95 to 96 atoms): 249 to 290 s each on 8 vCPUs (AMD EPYC, Intel Xeon)."]}